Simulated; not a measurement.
{"material": "amorphous Si₅₀Mg₃₁Ti₁₀Y₉ oxynitride with 32% N", "family": "silicate, aluminate and oxynitride glasses", "design": {"Al": 0, "Mg": 31, "Sr": 0, "La": 0, "Y": 9, "Sc": 0, "Ta": 0, "Ti": 10, "nitrogen": 32}, "nominal_atomic_percent": {"Si": 20.68, "Mg": 12.82, "Ti": 4.13, "Y": 3.72, "O": 39.88, "N": 18.77}, "method": "One small cell of this glass, which a learned potential quenched from the melt. r²SCAN in the DFT code relaxed the atoms without spin, in a cell whose volume the potential had set, and HSE06 was run on the result. A gap lies between a cell's highest filled and lowest empty levels at Γ, so tail and defect states count. The formation energy is from the elements' crystals and O₂ and N₂ molecules, with no correction. The quench is many orders of magnitude faster than any real melt's, and the glass has no hydrogen or pores, so a deposited film may be denser or lighter. This composition may crystallise, unmix or lose nitrogen when it is really melted.", "check_against_measurements": "None of these values has been checked against measurements.", "atoms_in_the_cell": {"Mg": 10, "N": 15, "O": 32, "Si": 17, "Ti": 3, "Y": 3}, "shows_crystalline_order": false, "formation_energy_ev_per_atom": -2.394, "r2scan_gap_ev": 1.88, "hse06_gap_ev": 2.976, "relaxation": {"converged": true, "steps": 6, "energy_change_ev": -0.162, "largest_force_left_ev_per_angstrom": 0.044}, "structure_from_the_learned_potential": {"cubic_cell_side_angstrom": 9.988, "positions_angstrom": {"Mg": [[5.428, 4.707, 7.639], [1.678, 1.141, 5.121], [7.452, 0.121, 9.838], [2.335, 3.62, 7.092], [4.948, 5.25, 2.203], [5.891, 1.523, 2.976], [8.429, 5.158, 7.727], [3.077, 7.586, 7.678], [2.878, 0.154, 2.189], [9.573, 8.563, 6.328]], "N": [[7.539, 2.207, 0.282], [3.756, 1.13, 9.211], [1.113, 9.203, 1.407], [5.257, 4.249, 4.103], [2.747, 2.843, 4.726], [3.915, 9.591, 7.204], [1.662, 1.56, 7.207], [7.078, 4.189, 6.41], [2.031, 5.624, 8.098], [9.722, 2.681, 1.907], [1.531, 3.671, 0.08], [3.033, 9.669, 4.301], [1.887, 7.525, 6.019], [5.767, 8.691, 4.113], [5.28, 1.587, 5.02]], "O": [[9.278, 2.928, 7.877], [4.766, 6.637, 7.832], [1.496, 4.384, 2.891], [1.509, 6.53, 0.664], [8.324, 8.46, 4.814], [5.287, 3.51, 9.204], [8.018, 4.072, 3.79], [8.845, 4.853, 9.722], [0.589, 9.453, 4.684], [5.775, 8.862, 9.055], [9.117, 0.484, 6.951], [9.58, 6.572, 6.958], [1.685, 9.209, 8.682], [9.02, 8.814, 9.61], [6.941, 6.281, 4.636], [7.184, 6.584, 8.638], [5.109, 2.648, 1.504], [5.632, 7.134, 1.826], [7.225, 9.155, 1.731], [6.371, 0.994, 7.951], [6.499, 8.194, 6.595], [7.958, 1.448, 3.678], [6.594, 4.734, 1.19], [0.165, 1.113, 9.428], [2.541, 2.081, 1.784], [4.204, 3.627, 6.652], [1.201, 4.822, 5.688], [1.83, 7.422, 3.261], [4.803, 9.907, 1.993], [3.589, 4.939, 0.549], [0.165, 2.706, 4.52], [9.409, 7.265, 2.167]], "Si": [[2.128, 5.278, 9.788], [1.141, 6.164, 6.711], [2.646, 0.469, 8.055], [1.333, 3.199, 1.719], [5.026, 0.252, 8.377], [4.384, 3.135, 5.08], [0.069, 1.505, 7.791], [6.292, 3.301, 0.499], [6.881, 7.823, 5.03], [1.001, 7.518, 1.844], [1.462, 3.805, 4.418], [5.761, 8.65, 2.379], [1.906, 8.413, 4.585], [0.472, 9.488, 9.84], [6.778, 4.662, 4.795], [6.065, 7.548, 8.035], [8.898, 2.769, 3.385]], "Ti": [[3.644, 2.85, 0.254], [9.142, 3.1, 9.98], [4.607, 9.832, 5.241]], "Y": [[9.035, 9.438, 3.006], [7.373, 1.946, 6.312], [7.776, 6.566, 0.8]]}}, "structure_relaxed_by_dft": {"cubic_cell_side_angstrom": 9.988, "positions_angstrom": {"Mg": [[5.378, 4.698, 7.656], [1.681, 1.145, 5.096], [7.467, 0.103, 9.816], [2.303, 3.609, 7.047], [4.947, 5.272, 2.233], [5.846, 1.555, 3.025], [8.395, 5.163, 7.734], [3.078, 7.599, 7.638], [2.902, 0.181, 2.176], [9.623, 8.54, 6.274]], "N": [[7.542, 2.2, 0.341], [3.744, 1.157, 9.216], [1.123, 9.222, 1.405], [5.255, 4.224, 4.12], [2.737, 2.828, 4.729], [3.925, 9.61, 7.201], [1.655, 1.553, 7.196], [7.045, 4.186, 6.44], [2.024, 5.618, 8.07], [9.731, 2.67, 1.91], [1.548, 3.675, 0.083], [3.063, 9.682, 4.32], [1.831, 7.548, 6.009], [5.788, 8.71, 4.111], [5.264, 1.579, 5.073]], "O": [[9.266, 2.889, 7.875], [4.76, 6.647, 7.795], [1.504, 4.39, 2.885], [1.531, 6.552, 0.644], [8.348, 8.438, 4.803], [5.307, 3.492, 9.236], [8.006, 4.065, 3.815], [8.815, 4.797, 9.732], [0.62, 9.457, 4.585], [5.764, 8.863, 9.056], [9.131, 0.452, 6.917], [9.562, 6.55, 6.951], [1.697, 9.197, 8.672], [9.032, 8.79, 9.615], [6.927, 6.279, 4.658], [7.177, 6.603, 8.675], [5.094, 2.689, 1.538], [5.592, 7.138, 1.844], [7.238, 9.078, 1.707], [6.382, 1.025, 8.036], [6.511, 8.202, 6.601], [7.933, 1.461, 3.654], [6.595, 4.741, 1.236], [0.142, 1.083, 9.408], [2.564, 2.105, 1.79], [4.177, 3.615, 6.672], [1.2, 4.824, 5.664], [1.92, 7.429, 3.22], [4.828, 9.922, 1.991], [3.608, 4.952, 0.479], [0.159, 2.707, 4.51], [9.451, 7.272, 2.177]], "Si": [[2.125, 5.286, 9.758], [1.118, 6.157, 6.692], [2.651, 0.479, 8.048], [1.336, 3.206, 1.716], [5.019, 0.268, 8.395], [4.367, 3.127, 5.105], [0.061, 1.474, 7.765], [6.302, 3.315, 0.533], [6.887, 7.828, 5.03], [1.032, 7.531, 1.838], [1.464, 3.802, 4.404], [5.761, 8.655, 2.381], [1.93, 8.407, 4.557], [0.483, 9.472, 9.834], [6.763, 4.659, 4.82], [6.058, 7.552, 8.041], [8.886, 2.778, 3.385]], "Ti": [[3.66, 2.888, 0.27], [9.148, 3.059, 9.976], [4.62, 9.811, 5.259]], "Y": [[9.02, 9.446, 2.986], [7.345, 1.959, 6.339], [7.765, 6.583, 0.838]]}}, "run_times": ["a learned potential's quench at 7 K/ps in LAMMPS, 4 melts to a run, 4 runs (399 to 401 atoms): 3,083 to 6,578 s each on 4 vCPUs (AMD EPYC).", "a learned potential's quench of 6 small cells in LAMMPS (80 atoms): 399 s on 4 vCPUs (AMD EPYC).", "r²SCAN relaxation, 6 runs (79 to 80 atoms): 25 to 108 s each on 16 vCPUs (Intel Xeon).", "r²SCAN single point, 6 runs (79 to 80 atoms): 6 to 28 s each on 16 vCPUs (Intel Xeon).", "HSE06 single point, 6 runs (79 to 80 atoms): 18 to 34 s each on 16 vCPUs (Intel Xeon)."]}